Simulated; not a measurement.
{"material": "C2/c Nb₂O₅(001) on Pbcm CaNb₂O₄(011)", "family": "junctions of semiconductors and insulators", "design": {"substrate": "CaNb2O4", "film": "Nb2O5", "fit": 1}, "method": "One abrupt interface between two stoichiometric slabs in vacuum, at 0 K, with the film strained to the substrate. Indices are on the axes of each space group's standard setting. Each crystal was relaxed beforehand in r²SCAN+rVV10 in VASP. The learned potential PET-MAD ranked its faces and endings, and with D3 chose the arrangement, and but for magnetic metals and some other magnets set the film's thinning and inner displacements and each slab's far face, which DFT holds as they are. r²SCAN+rVV10 in our DFT code (PAW, 480 eV, dipole correction) relaxed up to 6 Å on each side of the interface, and the same atoms of each slab alone, for up to three pairs of endings. The values are those of the pair with the highest work of separation less the cost of its two cuts, which is the potential's less what the bare slabs gain in DFT. Band edges are those of the unstrained bulk crystals in HSE06, plus any spin–orbit shift from r²SCAN in VASP, lined up by the atoms' potentials in each slab's middle, and followed to the interface along any field there.", "check_against_measurements": {"summary": "The valence offsets were compared with published measurements on 103 pairs, whatever face was measured, and the conduction offsets on 40, many of them derived from measured gaps. They were 0.91 and 0.93 eV off (root mean square). Half of the valence offsets were within 0.38 eV, but 19 missed by over 1 eV, and the worst by 3.9 eV. Sorted afterwards, those with a face that is said to be made neutral by a partly filled plane, or with a warning of a field, did no better than predicting no change, and those with a gap of over 6 eV were about 1.2 eV off. The work and the dipole are unchecked. About a fifth of the library was added after this comparison: most of its magnets, ordered alloys and semimetals, every crystal of over 24 atoms, and those with Pr, Nd or a noble gas.", "properties": {"valence offset": {"bar": "missed, with a mean error in a change of 0.92 eV, against a bar of 0.35 and 1.76 for predicting no change", "least_change_taken_as_resolved": "0.95 eV"}, "conduction offset": {"bar": "missed, with a mean error in a change of 0.70 eV, against a bar of 0.35 and 1.42 for predicting no change", "least_change_taken_as_resolved": "0.95 eV"}}}, "known_limit": "Our DFT code often warns that a k-mesh, which is shifted off Γ, lacks the crystal's symmetry. For 107 bulk crystals with that warning, the HSE06 gaps were within 0.1 eV of VASP's. Its effect on the slabs is untested.", "warnings": ["Only those faces of CaNb₂O₄ that have small cells were tried, so it may have one of lower energy.", "Nothing tests how far the two crystals would react in time, or whether this interface could be grown. Other faces, endings or oxygen contents can give very different values."], "caution": "Some of these results are doubtful; see the notes after them.", "substrate": {"formula": "CaNb2O4", "space_group": "Pbcm", "lattice_lengths_A": [5.048, 11.88, 5.831], "face": "(011)", "cells_in_the_ending": 1, "outer_planes_before_relaxing": "Nb, O₄ at 0.6 Å, Ca₂Nb₂ at 1.3 Å, O₄ at 2.0 Å (the cut goes through a plane of Nb₂, and leaves it partly filled, with Nb)", "on_the_relaxed_bare_face": "each element's outermost atom lies at a depth of 0.0 Å for Nb, 0.3 Å for O and 1.0 Å for Ca", "hse06_gap_eV": 2.09, "r2scan_rvv10_gap_without_spin_orbit_coupling_eV": 1.5, "spin_orbit_coupling_included": true, "bare_ionisation_energy_eV": 3.62, "bare_electron_affinity_eV": 1.53}, "film": {"formula": "Nb2O5", "space_group": "C2/c", "lattice_lengths_A": [12.77, 4.868, 5.545], "face": "(001)", "cells_in_the_ending": 1, "outer_planes_before_relaxing": "O, O at 0.9 Å, Nb₂O at 1.5 Å, O at 2.2 Å", "on_the_relaxed_bare_face": "each element's outermost atom lies at a depth of 0.0 Å for O and 1.4 Å for Nb", "note": "The lattice lengths are the unstrained crystal's, and the bare levels the strained film's.", "hse06_gap_eV": 4.11, "r2scan_rvv10_gap_without_spin_orbit_coupling_eV": 3.09, "spin_orbit_coupling_included": true, "bare_ionisation_energy_eV": 8.94, "bare_electron_affinity_eV": 4.83}, "fit": "2 cells of Nb₂O₅(001) on 1 of CaNb₂O₄(011), with [010] along [100], in 66.8 Å² and 224 atoms; the film is strained by +3.7% and +3.6% in the plane and −3.2% along its normal", "values": {"valence_offset_eV": -3.12, "conduction_offset_eV": -1.11, "work_of_separation_J_per_m2": 2.44, "shortest_distance_across_A": 1.95, "interface_dipole_eV": 2.19, "alignment": "staggered (type II), with the lower conduction edge in Nb₂O₅ and the higher valence edge in CaNb₂O₄"}, "standard_errors": {}, "definitions": {"valence_offset_eV": "The film's valence edge less the substrate's.", "conduction_offset_eV": "The film's conduction edge less the substrate's.", "work_of_separation_J_per_m2": "The energy to part the interface into two relaxed slabs, with the film still strained.", "shortest_distance_across_A": "The shortest distance between an atom of the substrate and one of the film.", "interface_dipole_eV": "How far joining raises the film's levels against the substrate's, from where a common vacuum level puts them."}, "search": ["the learned potential PET-MAD, with D3's dispersion, relaxed 96 placings of 3 pairs of endings, and has a work of separation of 2.67 J/m² for this one", "CaNb₂O₄ ends, before relaxing and in one cell of its face, in Nb, O₄ at 0.6 Å, Ca₂Nb₂ at 1.3 Å, O₄ at 2.0 Å (the cut goes through a plane of Nb₂, and leaves it partly filled, with Nb)", "Nb₂O₅ ends, before relaxing and in one cell of its face, in O, O at 0.9 Å, Nb₂O at 1.5 Å, O at 2.2 Å"], "other_endings": ["in the same DFT with CaNb₂O₄ ending in O, Nb at 0.6 Å, O₃ at 1.2 Å, Ca₂Nb₂ at 1.9 Å (the cut goes through a plane of O₄, and leaves it partly filled, with O), which ranks 0.25 J/m² behind: valence offset −3.39 eV, conduction offset −1.37 eV, dipole +1.61 eV and work of separation 2.20 J/m², with a bare ionisation energy of 3.93 eV for CaNb₂O₄ and Nb–O nearest across (its joined cell's furthest atom, of O, moved 0.78 Å; less sure, for a field in a slab, next to no gap in the joined cell, states deep in a bare slab's gap and the start of a reaction or of mixing)", "in the same DFT with CaNb₂O₄ ending in Nb, O₄ at 0.7 Å, Ca₂Nb₂ at 1.3 Å, O₄ at 2.0 Å (the cut goes through a plane of Nb₂, and leaves it partly filled, with Nb), which ranks 0.73 J/m² behind: valence offset −2.85 eV, conduction offset −0.83 eV, dipole +2.32 eV and work of separation 1.79 J/m², with a bare ionisation energy of 3.77 eV for CaNb₂O₄ and O–Nb nearest across (its joined cell's furthest atom, of O, moved 1.31 Å; less sure, for a field in a slab, next to no gap in the joined cell, states deep in a bare slab's gap and a rearranged joined cell)"], "bonding": "shortest distance across 1.95 Å (O–Nb, the film's atom first); contacts within 1.17 times their covalent radii and 0.7 Å of both atoms' shortest: O–Nb 9.0 per nm² at 1.95–2.25 Å, Nb–O 3.0 per nm² at 2.03–2.35 Å, O–Ca 1.5 per nm² at 2.25 Å", "structure": {"cell_A": [[5.048, 0.0, 0.0], [0.0, 13.233, 0.0], [0.0, 0.0, 56.0]], "symbols": "Nb O O O O Ca Nb Nb Ca O O O O Nb Nb O O O O Ca Nb Nb Ca O O O O Nb Nb O O O O Ca Nb Nb Ca O O O O Nb Nb O O O O Ca Nb Nb Ca O O O O Nb Nb O O O O Ca Nb Nb Ca O O O O Nb Nb O O O O Ca Nb Nb Ca O O O O Nb Nb O O O O Ca Nb Nb Ca O O O O Nb Nb O O O O Ca Nb Nb Ca O O O O Nb Nb O O O O Ca Nb Nb Ca O O O O Nb O O Nb O Nb O O O O Nb O Nb O O O O Nb O Nb O O O O Nb O Nb O O O O Nb O Nb O O O O Nb O Nb O O O O Nb O Nb O O O O Nb O Nb O O O O Nb O Nb O O O O Nb O Nb O O O O Nb O Nb O O O O Nb O Nb O O O O Nb O Nb O O O O Nb O Nb O O", "substrate_atoms": 126, "positions_from_the_learned_potential_A": [[1.05, 8.27, 6.94], [2.4, 2.61, 7.29], [2.55, 9.47, 7.2], [4.96, 6.6, 7.41], [0.09, 13.2, 7.6], [4.15, 11.05, 7.91], [3.31, 7.69, 8.13], [1.6, 1.14, 8.11], [3.92, 4.11, 8.08], [0.07, 2.28, 8.82], [0.01, 8.86, 8.66], [2.51, 5.84, 8.78], [2.62, 12.65, 8.69], [0.8, 6.94, 9.36], [4.29, 0.46, 9.45], [2.46, 8.12, 9.96], [2.59, 1.58, 9.94], [0.04, 11.79, 10.04], [5.01, 5.13, 10.1], [0.99, 3.0, 10.76], [1.75, 12.97, 10.67], [3.32, 6.33, 10.69], [0.95, 9.71, 10.71], [5.02, 7.54, 11.25], [0.05, 0.9, 11.34], [2.57, 11.14, 11.39], [2.48, 4.55, 11.44], [4.24, 12.26, 11.97], [0.81, 5.73, 12.01], [2.59, 0.2, 12.55], [2.49, 6.86, 12.57], [5.01, 3.86, 12.69], [0.04, 10.45, 12.74], [4.08, 8.31, 13.28], [3.31, 5.04, 13.3], [1.74, 11.66, 13.3], [4.08, 1.77, 13.32], [0.04, 12.87, 13.87], [5.01, 6.23, 13.92], [2.49, 3.22, 14.04], [2.59, 9.88, 14.05], [0.8, 4.36, 14.59], [4.24, 11.06, 14.63], [2.46, 5.54, 15.17], [2.56, 12.19, 15.19], [0.04, 9.19, 15.31], [5.01, 2.55, 15.36], [0.97, 0.41, 15.9], [1.74, 10.37, 15.92], [3.31, 3.76, 15.92], [0.97, 7.1, 15.94], [5.01, 4.97, 16.48], [0.04, 11.56, 16.53], [2.56, 8.56, 16.65], [2.46, 1.98, 16.67], [4.24, 9.69, 17.21], [0.8, 3.15, 17.25], [2.59, 10.87, 17.79], [2.49, 4.29, 17.81], [5.01, 1.29, 17.93], [0.04, 7.88, 17.97], [4.08, 5.74, 18.52], [3.31, 2.47, 18.54], [1.74, 9.09, 18.54], [4.08, 12.44, 18.56], [0.04, 10.3, 19.1], [5.01, 3.66, 19.15], [2.49, 0.66, 19.27], [2.59, 7.31, 19.29], [0.8, 1.79, 19.83], [4.24, 8.49, 19.87], [2.46, 2.97, 20.4], [2.56, 9.62, 20.42], [0.04, 6.62, 20.54], [5.01, 13.21, 20.59], [0.97, 11.07, 21.14], [1.74, 7.8, 21.16], [3.31, 1.19, 21.16], [0.97, 4.53, 21.17], [5.01, 2.4, 21.72], [0.04, 8.99, 21.77], [2.56, 5.99, 21.89], [2.46, 12.64, 21.91], [4.24, 7.12, 22.44], [0.8, 0.59, 22.48], [2.59, 8.3, 23.02], [2.49, 1.72, 23.04], [5.01, 11.95, 23.16], [0.04, 5.31, 23.21], [4.08, 3.17, 23.75], [3.31, 13.14, 23.77], [1.74, 6.52, 23.77], [4.08, 9.87, 23.79], [0.04, 7.73, 24.34], [5.01, 1.09, 24.38], [2.49, 11.32, 24.5], [2.59, 4.74, 24.52], [0.81, 12.46, 25.05], [4.23, 5.9, 25.12], [2.47, 0.4, 25.63], [2.55, 7.01, 25.68], [0.03, 4.02, 25.78], [5.03, 10.66, 25.8], [0.97, 8.46, 26.42], [1.73, 5.18, 26.43], [3.34, 11.87, 26.36], [0.97, 1.94, 26.44], [5.01, 13.06, 26.96], [0.02, 6.38, 27.01], [2.54, 3.37, 27.24], [2.47, 10.1, 27.04], [4.26, 4.48, 27.69], [0.82, 11.26, 27.69], [2.57, 5.63, 28.26], [2.53, 12.37, 28.24], [5.01, 9.41, 28.36], [0.02, 2.72, 28.35], [4.03, 0.68, 29.09], [3.31, 10.54, 28.88], [1.6, 3.92, 29.1], [4.01, 7.25, 29.09], [0.02, 5.18, 29.49], [5.02, 11.62, 29.6], [2.34, 8.77, 29.46], [2.39, 2.09, 29.79], [0.95, 9.87, 30.24], [1.07, 6.58, 49.06], [3.47, 7.71, 48.08], [1.96, 6.29, 47.64], [4.84, 10.95, 47.86], [4.53, 9.07, 47.35], [1.11, 8.27, 46.83], [2.96, 12.34, 46.39], [3.61, 9.31, 45.86], [2.96, 6.68, 45.49], [1.95, 12.23, 44.86], [1.39, 10.4, 44.92], [1.97, 8.5, 44.85], [0.41, 7.52, 44.22], [3.57, 11.6, 43.73], [2.99, 8.5, 43.37], [1.11, 12.56, 42.89], [4.6, 11.51, 42.24], [0.15, 9.67, 42.25], [4.6, 7.82, 42.26], [1.11, 6.77, 41.62], [3.0, 10.84, 41.13], [3.57, 7.75, 40.78], [0.4, 11.82, 40.3], [1.96, 10.76, 39.65], [1.36, 8.92, 39.66], [1.96, 7.08, 39.67], [2.92, 12.64, 39.03], [3.56, 10.09, 38.54], [2.99, 7.01, 38.19], [1.11, 11.07, 37.7], [4.6, 10.01, 37.06], [0.15, 8.18, 37.07], [4.6, 6.33, 37.08], [3.64, 11.9, 36.44], [2.95, 9.33, 36.0], [3.52, 6.3, 35.55], [0.38, 10.3, 35.04], [2.0, 9.38, 34.51], [1.2, 7.5, 34.2], [4.48, 12.37, 34.62], [2.86, 11.16, 33.87], [3.5, 8.5, 33.42], [0.12, 12.21, 32.81], [1.2, 9.6, 32.4], [5.02, 8.03, 32.62], [0.21, 6.32, 31.84], [1.87, 11.76, 32.29], [4.61, 8.58, 30.81], [2.64, 11.05, 30.68], [3.6, 13.19, 49.06], [0.95, 1.1, 48.08], [4.48, 12.91, 47.64], [2.32, 4.33, 47.86], [2.01, 2.45, 47.35], [3.64, 1.65, 46.83], [0.44, 5.73, 46.39], [1.09, 2.69, 45.86], [0.43, 0.07, 45.49], [4.47, 5.61, 44.86], [3.92, 3.78, 44.92], [4.5, 1.88, 44.85], [2.93, 0.91, 44.22], [1.05, 4.98, 43.73], [0.47, 1.88, 43.37], [3.64, 5.95, 42.89], [2.08, 4.89, 42.24], [2.67, 3.05, 42.25], [2.08, 1.21, 42.26], [3.64, 0.16, 41.62], [0.47, 4.22, 41.13], [1.04, 1.14, 40.78], [2.92, 5.2, 40.3], [4.48, 4.15, 39.65], [3.89, 2.31, 39.66], [4.48, 0.46, 39.67], [0.4, 6.02, 39.03], [1.04, 3.47, 38.54], [0.47, 0.39, 38.19], [3.64, 4.45, 37.7], [2.08, 3.4, 37.06], [2.67, 1.56, 37.07], [2.08, 12.95, 37.08], [1.11, 5.28, 36.44], [0.48, 2.71, 35.93], [1.06, 12.87, 35.49], [2.91, 3.75, 35.05], [4.6, 2.77, 34.41], [3.83, 0.84, 34.49], [2.05, 5.5, 34.49], [0.42, 4.45, 33.75], [0.89, 1.9, 33.22], [3.03, 5.52, 32.98], [3.53, 2.95, 32.49], [2.03, 2.11, 31.76], [2.47, 0.26, 31.73], [4.35, 4.66, 31.58], [0.61, 3.3, 31.01], [2.84, 4.67, 30.57]], "relaxed_positions_A": [[1.05, 8.27, 6.94], [2.4, 2.61, 7.29], [2.55, 9.47, 7.2], [4.96, 6.6, 7.41], [0.09, 13.2, 7.6], [4.15, 11.05, 7.91], [3.31, 7.69, 8.13], [1.6, 1.14, 8.11], [3.92, 4.11, 8.08], [0.07, 2.28, 8.82], [0.01, 8.86, 8.66], [2.51, 5.84, 8.78], [2.62, 12.65, 8.69], [0.8, 6.94, 9.36], [4.29, 0.46, 9.45], [2.46, 8.12, 9.96], [2.59, 1.58, 9.94], [0.04, 11.79, 10.04], [5.01, 5.13, 10.1], [0.99, 3.0, 10.76], [1.75, 12.97, 10.67], [3.32, 6.33, 10.69], [0.95, 9.71, 10.71], [5.02, 7.54, 11.25], [0.05, 0.9, 11.34], [2.57, 11.14, 11.39], [2.48, 4.55, 11.44], [4.24, 12.26, 11.97], [0.81, 5.73, 12.01], [2.59, 0.2, 12.55], [2.49, 6.86, 12.57], [5.01, 3.86, 12.69], [0.04, 10.45, 12.74], [4.08, 8.31, 13.28], [3.31, 5.04, 13.3], [1.74, 11.66, 13.3], [4.08, 1.77, 13.32], [0.04, 12.87, 13.87], [5.01, 6.23, 13.92], [2.49, 3.22, 14.04], [2.59, 9.88, 14.05], [0.8, 4.36, 14.59], [4.24, 11.06, 14.63], [2.46, 5.54, 15.17], [2.56, 12.19, 15.19], [0.04, 9.19, 15.31], [5.01, 2.55, 15.36], [0.97, 0.41, 15.9], [1.74, 10.37, 15.92], [3.31, 3.76, 15.92], [0.97, 7.1, 15.94], [5.01, 4.97, 16.48], [0.04, 11.56, 16.53], [2.56, 8.56, 16.65], [2.46, 1.98, 16.67], [4.24, 9.69, 17.21], [0.8, 3.15, 17.25], [2.59, 10.87, 17.79], [2.49, 4.29, 17.81], [5.01, 1.29, 17.93], [0.04, 7.88, 17.97], [4.08, 5.74, 18.52], [3.31, 2.47, 18.54], [1.74, 9.09, 18.54], [4.08, 12.44, 18.56], [0.04, 10.3, 19.1], [5.01, 3.66, 19.15], [2.49, 0.66, 19.27], [2.59, 7.31, 19.29], [0.8, 1.79, 19.83], [4.24, 8.49, 19.87], [2.46, 2.97, 20.4], [2.56, 9.62, 20.42], [0.04, 6.62, 20.54], [5.01, 13.21, 20.59], [0.97, 11.07, 21.14], [1.74, 7.8, 21.16], [3.31, 1.19, 21.16], [0.97, 4.53, 21.17], [5.01, 2.4, 21.72], [0.04, 8.99, 21.77], [2.56, 5.99, 21.89], [2.46, 12.64, 21.91], [4.24, 7.12, 22.44], [0.8, 0.59, 22.48], [2.59, 8.3, 23.02], [2.49, 1.72, 23.04], [5.01, 11.95, 23.16], [0.04, 5.31, 23.21], [4.08, 3.17, 23.75], [3.31, 13.14, 23.77], [1.74, 6.52, 23.77], [4.08, 9.87, 23.79], [0.04, 7.73, 24.34], [5.01, 1.09, 24.38], [2.49, 11.32, 24.5], [2.59, 4.74, 24.52], [0.81, 12.46, 25.05], [4.24, 5.91, 25.11], [2.46, 0.41, 25.62], [2.55, 7.02, 25.68], [0.03, 4.04, 25.79], [5.02, 10.65, 25.8], [0.96, 8.47, 26.43], [1.73, 5.2, 26.41], [3.33, 11.88, 26.36], [0.97, 1.94, 26.43], [5.02, 13.07, 26.96], [0.02, 6.37, 27.0], [2.53, 3.39, 27.25], [2.46, 10.11, 27.05], [4.24, 4.5, 27.68], [0.81, 11.26, 27.68], [2.57, 5.61, 28.26], [2.54, 12.36, 28.25], [5.0, 9.41, 28.36], [0.01, 2.75, 28.34], [4.01, 0.68, 29.13], [3.33, 10.52, 28.88], [1.56, 3.91, 29.14], [3.98, 7.25, 29.17], [0.02, 5.15, 29.46], [5.0, 11.66, 29.55], [2.35, 8.78, 29.46], [2.34, 2.09, 29.78], [0.94, 9.9, 30.28], [1.04, 6.54, 49.06], [3.44, 7.68, 48.08], [1.92, 6.25, 47.64], [4.81, 10.91, 47.86], [4.5, 9.04, 47.35], [1.08, 8.23, 46.83], [2.93, 12.31, 46.4], [3.57, 9.27, 45.86], [2.92, 6.65, 45.49], [1.91, 12.19, 44.87], [1.36, 10.36, 44.92], [1.94, 8.46, 44.85], [0.37, 7.49, 44.23], [3.54, 11.57, 43.73], [2.96, 8.46, 43.38], [1.07, 12.53, 42.89], [4.56, 11.47, 42.25], [0.11, 9.63, 42.26], [4.56, 7.79, 42.27], [1.08, 6.74, 41.62], [2.96, 10.8, 41.14], [3.53, 7.72, 40.78], [0.36, 11.78, 40.3], [1.92, 10.73, 39.66], [1.33, 8.89, 39.67], [1.92, 7.04, 39.68], [2.89, 12.6, 39.03], [3.53, 10.06, 38.55], [2.96, 6.97, 38.19], [1.07, 11.03, 37.71], [4.56, 9.98, 37.06], [0.11, 8.14, 37.08], [4.56, 6.29, 37.09], [3.6, 11.86, 36.44], [2.94, 9.32, 36.02], [3.5, 6.25, 35.59], [0.35, 10.29, 35.09], [1.96, 9.35, 34.51], [1.26, 7.43, 34.29], [4.42, 12.31, 34.63], [2.88, 11.1, 33.87], [3.52, 8.46, 33.45], [0.13, 12.18, 32.84], [1.24, 9.54, 32.48], [5.06, 7.98, 32.69], [0.19, 6.27, 31.84], [1.86, 11.72, 32.27], [4.69, 8.56, 30.85], [2.7, 10.93, 30.74], [3.56, 13.16, 49.06], [0.91, 1.06, 48.08], [4.44, 12.87, 47.64], [2.28, 4.3, 47.86], [1.97, 2.42, 47.35], [3.6, 1.61, 46.83], [0.4, 5.69, 46.4], [1.05, 2.65, 45.86], [0.39, 0.03, 45.49], [4.44, 5.57, 44.87], [3.88, 3.74, 44.92], [4.46, 1.85, 44.85], [2.9, 0.87, 44.23], [1.01, 4.95, 43.73], [0.43, 1.85, 43.38], [3.6, 5.91, 42.89], [2.04, 4.85, 42.25], [2.63, 3.01, 42.26], [2.04, 1.17, 42.27], [3.6, 0.12, 41.62], [0.44, 4.18, 41.14], [1.01, 1.1, 40.78], [2.89, 5.17, 40.3], [4.44, 4.11, 39.66], [3.85, 2.27, 39.67], [4.45, 0.43, 39.68], [0.36, 5.99, 39.03], [1.0, 3.44, 38.55], [0.43, 0.35, 38.19], [3.6, 4.42, 37.71], [2.04, 3.36, 37.06], [2.63, 1.52, 37.08], [2.04, 12.91, 37.09], [1.08, 5.25, 36.44], [0.46, 2.68, 35.94], [1.02, 12.84, 35.53], [2.89, 3.71, 35.09], [4.51, 2.7, 34.45], [3.8, 0.82, 34.5], [1.94, 5.46, 34.47], [0.38, 4.41, 33.76], [0.85, 1.87, 33.2], [2.99, 5.47, 32.99], [3.5, 2.92, 32.52], [2.0, 2.07, 31.78], [2.46, 0.23, 31.66], [4.33, 4.64, 31.63], [0.59, 3.3, 31.02], [2.83, 4.63, 30.56]], "largest_force_eV_per_A": 0.073}, "notes_on_the_results": {"warnings": ["The slab of CaNb₂O₄ carries a field, by which its levels are put 0.28 eV higher at the interface than in its middle. The values are less sure for that.", "Alone, the slab of CaNb₂O₄ has states deep in its gap, as a face that isn't fully reconstructed does. Its bare levels, the dipole and the work may therefore be far from a real surface's, and so may the line-up where the crystals hardly bond.", "The joined cell has next to no gap in r²SCAN, so the offsets depend on how the states there are filled.", "The joined cell has rearranged, moving an atom of O in Nb₂O₅ by 2.2 Å, and another search could end elsewhere.", "The crystals have begun to react or mix, and the values include that. These atoms have lost at least half of their shortest bonds to their own crystal, and are bonded to the other: 1 O of Nb₂O₅ (from Nb to Nb)."]}, "run_times": ["structure search with the learned potential PET-MAD and D3 (224 atoms): 982 s on 16 vCPUs (AMD EPYC).", "r²SCAN+rVV10 potentials and edges of a bulk crystal in our DFT code, 2 runs (14 to 28 atoms): 8 to 12 s each on 16 vCPUs (Intel Xeon).", "HSE06 band edges of a bulk crystal in our DFT code (28 atoms): 9 s on 60 vCPUs (AMD EPYC).", "HSE06 band edges of a bulk crystal in our DFT code (14 atoms): 19 s on 16 vCPUs (Intel Xeon).", "r²SCAN+rVV10 relaxation of a slab in our DFT code, 8 runs (98 to 224 atoms): 206 to 4,068 s each on 16 vCPUs (AMD EPYC, Intel Xeon).", "r²SCAN+rVV10 single point of a slab in our DFT code, 7 runs (98 to 224 atoms): 80 to 597 s each on 16 vCPUs (Intel Xeon)."]}